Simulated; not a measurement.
{"formula": "Nb3Mn4B7", "space_group": "Cmcm", "property": "magnetic ground state among collinear orders", "method": {"name": "r²SCAN", "program": "dft", "known_error": "On metals of V to Ni other than oxides and halides in our tests, it told rightly whether a magnet has a net moment or is an antiferromagnet in 82 of 96, made strong magnets' net moments 14% too large on average, and gave moments to 13 of 22 that have no magnetic order. Its competing phases and elements may have used any of our builds. Put on one zero, their energies agreed within 0.13 meV per atom in nine of ten, but about one magnetic run in fifty ended in another state."}, "notes": ["The moments are spins alone, and a site's is that within a sphere whose radius is about 0.4 of its atom's shortest bond.", "A label such as Nb1 counts that element's sites, in the structure's order.", "The polarisation is averaged over about 0.1 eV.", "Moments that are too large can reverse the polarisation's sign, as they do in iron.", "In our tests r²SCAN made most magnetic metals' net moments too large, a few by over half. A weak moment can be several times too large, and even a large one may not be real."], "caution": "Some of these results are doubtful; see the notes after them.", "structure": {"cell": {"a": 3.178, "b": 18.774, "c": 9.022}, "sites": [["Nb", "4c", 0, 0.1943, 0.25], ["Nb", "8f", 0, 0.0807, 0.5551], ["Mn", "4c", 0, 0.0405, 0.25], ["Mn", "4c", 0, 0.3442, 0.25], ["Mn", "8f", 0, 0.3006, 0.5024], ["B", "4c", 0, 0.4565, 0.25], ["B", "8f", 0, 0.2119, 0.651], ["B", "8f", 0, 0.3925, 0.6486], ["B", "8f", 0, 0.4851, 0.5914]], "relaxed_in": "r²SCAN", "starting_structure": "a guess, made by putting other elements into another crystal's structure, and relaxing or resizing it with learned potentials"}, "values": {"magnetic_order": "ferromagnetic", "kind_of_order_is_decided_in_this_method": false, "net_moment_μB_per_formula_unit": 6.84, "magnetisation_T": 0.59, "site_moments_μB": {"Nb1": -0.18, "Nb2": -0.04, "Mn1": 1.81, "Mn2": 1.61, "Mn3": 1.82, "B1": -0.03, "B2": -0.07, "B3": -0.03}, "spin_polarisation_at_fermi_level_percent": 12, "list_of_orders": [{"order": "parallel spins", "energy_meV_per_magnetic_atom": 0}, {"order": "spins opposed in none of the Mn2–Mn3 pairs at 2.42 Å, all of the Mn1–Mn2 pairs at 4.01 Å and all of the Mn1–Mn3 pairs at 4.05 Å", "energy_meV_per_magnetic_atom": 3.2}, {"order": "spins opposed in half of the Mn2–Mn3 pairs at 2.42 Å, half of the Mn1–Mn2 pairs at 4.01 Å and all of the Mn1–Mn3 pairs at 4.05 Å", "energy_meV_per_magnetic_atom": 14.6}, {"order": "spins opposed in all of the Mn2–Mn3 pairs at 2.42 Å, none of the Mn1–Mn2 pairs at 4.01 Å and all of the Mn1–Mn3 pairs at 4.05 Å", "energy_meV_per_magnetic_atom": 23}]}, "ground_state": {"method": "r²SCAN", "program": "dft", "energy_above_hull_meV_per_atom": 72}, "notes_on_the_results": {"notes": ["By their coarse meshes of k-points, the list's energies can be several meV off.", "The magnetic order is undecided, since the lowest states are too close to rank with confidence. One of them has a net moment of 3.6 μB per formula unit, and the values are for another.", "This is the lowest state found from 72 collinear starts. The list's distances and energies, per Mn, are from rougher runs with fewer k-points, on the structure relaxed from parallel spins. With the two compared states relaxed and with the full k-points, the best other state lies 0.7 meV per Mn higher. The list leaves out further states, from +15.0 up."]}}